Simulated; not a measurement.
{"material": "P-3m1 Sb₂Te(0001) on Pnma Sb₂S₃(100)", "family": "metals on semiconductors and insulators", "design": {"substrate": "Sb2S3", "film": "Sb2Te", "fit": 1}, "method": "One abrupt interface between two stoichiometric slabs in vacuum, at 0 K, with the film strained to the substrate. Indices are on the axes of each space group's standard setting. Each crystal was relaxed beforehand in r²SCAN+rVV10 in VASP. The learned potential PET-MAD ranked its faces and endings, and with D3 chose the arrangement, and but for magnetic metals and some other magnets set the film's thinning and inner displacements and each slab's far face, which DFT holds as they are. r²SCAN+rVV10 in our DFT code (PAW, 480 eV, dipole correction) relaxed up to 6 Å on each side of the interface, and the same atoms of each slab alone, for up to three pairs of endings. The values are those of the pair with the highest work of separation less the cost of its two cuts, which is the potential's less what the bare slabs gain in DFT. Band edges are those of the unstrained bulk crystals in HSE06, plus any spin–orbit shift from r²SCAN in VASP, lined up by the atoms' potentials in each slab's middle, and followed to the interface along any field there.", "check_against_measurements": {"summary": "The barriers were compared with published measurements on 249 pairs, whatever face was measured and with a pair's two barriers related by its measured gap, and were 0.45 eV off for electrons and 0.53 for holes (root mean square), with the largest misses on wide gaps. Their differences between two substrates under one metal beat predicting none, though for electrons only narrowly without the gaps of over 5 eV, but those between two metals on one substrate didn't: they were 0.44 eV off against 0.38, though 70% of those measured at 0.2 eV or more had the right sign. The works were compared with those of 62 pairs, mostly from liquid drops on ceramics or glass and then raised by 28% (the median by which the solid metals' calculated surface energies exceed their liquids' measured surface tensions), and were 0.76 J/m² too high on average, most of all on nitrides, SiC and diamond, and their differences were worse than predicting none (1.04 against 0.54 J/m²). The dipole is unchecked. Where two metals' barriers were calculated to differ by 0.65 eV or more, the measured difference was typically a third of that, so a ranking of metals is the calculation's, and may not hold in real contacts. The 25 electron barriers that were calculated at 0.6 eV or less, with 1.5 eV or more for holes, were 0.5 eV too low on average. About a fifth of the library was added after this comparison: most of its magnets, ordered alloys and semimetals, every crystal of over 24 atoms, and those with Pr, Nd or a noble gas. Eleven electron barriers with those metals, seven of them Cr's, were then 0.77 eV off, or 0.43 without Cr on BN, which was 2.2 eV too low. Three more were stopped unfinished.", "properties": {"electron barrier": {"bar": "missed, with an error in a change of substrate of 0.63 eV, against a bar of 0.40 and 1.31 for predicting no change", "least_change_taken_as_resolved": "0.65 eV"}, "hole barrier": {"bar": "missed, with an error in a change of substrate of 0.80 eV, against a bar of 0.40 and 1.71 for predicting no change", "least_change_taken_as_resolved": "0.8 eV"}}, "failed": {"a barrier's change between two metals on one substrate": "an error of 0.44 eV, against a bar of 0.40 and 0.38 for predicting no change", "work of separation": "an error in a change of 1.04 J/m², against a bar of 0.45 and 0.54 for predicting no change"}}, "known_limit": "Against measurements of liquid metals on crystals with a gap, this method's works of separation did worse than predicting no change. They are those of ideal, clean faces, and can be many times the measured ones, above all on diamond, SiC and nitrides.", "warnings": ["Nothing tests how far the two crystals would react in time, or whether this interface could be grown. Other faces, endings or oxygen contents can give very different values."], "caution": "Some of these results are doubtful; see the notes after them.", "substrate": {"formula": "Sb2S3", "space_group": "Pnma", "lattice_lengths_A": [11.443, 3.839, 11.22], "face": "(100)", "cells_in_the_ending": 1, "outer_planes_before_relaxing": "S, SbS at 0.8 Å, SbS at 1.9 Å, SbS at 2.8 Å", "on_the_relaxed_bare_face": "each element's outermost atom lies at a depth of 0.0 Å for S and 0.7 Å for Sb", "hse06_gap_eV": 1.78, "r2scan_rvv10_gap_without_spin_orbit_coupling_eV": 1.47, "spin_orbit_coupling_included": true, "bare_ionisation_energy_eV": 5.79, "bare_electron_affinity_eV": 4.0}, "film": {"formula": "Sb2Te", "space_group": "P-3m1", "lattice_lengths_A": [4.316, 4.316, 17.768], "face": "(0001)", "cells_in_the_ending": 1, "outer_planes_before_relaxing": "Sb, Sb at 1.5 Å", "on_the_relaxed_bare_face": "each element's outermost atom lies at a depth of 0.0 Å for Sb and 7.6 Å for Te", "note": "The lattice lengths are the unstrained crystal's, and the bare levels the strained film's.", "bare_work_function_eV": 4.7}, "fit": "5 cells of Sb₂Te(0001) on 2 of Sb₂S₃(100), with [1-100] along [010], in 86.1 Å² and 125 atoms; the film is strained by +4.0% and +2.7% in the plane and −5.1% along its normal", "values": {"electron_barrier_eV": 0.68, "hole_barrier_eV": 1.11, "work_of_separation_J_per_m2": 0.26, "shortest_distance_across_A": 3.41, "interface_dipole_eV": 0.02}, "standard_errors": {}, "definitions": {"electron_barrier_eV": "The substrate's conduction edge less the Fermi level.", "hole_barrier_eV": "The Fermi level less the substrate's valence edge.", "work_of_separation_J_per_m2": "The energy to part the interface into two relaxed slabs, with the film still strained.", "shortest_distance_across_A": "The shortest distance between an atom of the substrate and one of the film.", "interface_dipole_eV": "How far joining raises the film's levels against the substrate's, from where a common vacuum level puts them."}, "search": ["the learned potential PET-MAD, with D3's dispersion, relaxed 32 placings of 2 pairs of endings, and has a work of separation of 0.28 J/m² for this one", "Sb₂S₃ ends, before relaxing and in one cell of its face, in S, SbS at 0.8 Å, SbS at 1.9 Å, SbS at 2.8 Å", "Sb₂Te ends, before relaxing and in one cell of its face, in Sb, Sb at 1.5 Å"], "other_endings": ["in the same DFT with Sb₂Te ending in Te, Sb at 1.7 Å, which ranks 0.03 J/m² behind: electron barrier 0.91 eV, hole barrier 0.87 eV, dipole −0.04 eV and work of separation 0.22 J/m², with a bare work function of 4.87 eV for Sb₂Te and Te–S nearest across (its joined cell's furthest atom, of Sb, moved 0.16 Å)"], "bonding": "shortest distance across 3.41 Å (Sb–Sb, the film's atom first); contacts within 1.17 times their covalent radii and 0.7 Å of both atoms' shortest: none", "structure": {"cell_A": [[-7.678, 0.0, 0.0], [-3.839, -11.22, 0.0], [0.0, 0.0, 53.76]], "symbols": "S Sb S S Sb Sb S S Sb S S Sb S S Sb Sb S S Sb S S Sb S S Sb Sb S S Sb S S Sb S S Sb Sb S S Sb S S Sb S S Sb Sb S S Sb S S Sb S S Sb Sb S S Sb S S Sb S S Sb Sb S S Sb S S Sb S S Sb Sb S S Sb S Te Sb Te Sb Te Sb Sb Sb Sb Te Sb Te Sb Te Sb Sb Sb Sb Te Sb Te Sb Te Sb Sb Sb Sb Te Sb Te Sb Te Sb Sb Sb Sb Te Sb Te Sb Te Sb Sb Sb Sb", "substrate_atoms": 80, "positions_from_the_learned_potential_A": [[-6.73, -9.14, 7.4], [-4.81, -10.79, 8.09], [-4.81, -6.27, 8.14], [-6.72, -1.45, 9.22], [-6.73, -7.39, 9.33], [-4.8, -3.62, 10.08], [-4.8, -9.91, 10.36], [-6.72, -4.97, 11.11], [-6.73, -0.42, 11.45], [-4.8, -2.2, 12.13], [-6.72, -7.75, 13.13], [-4.8, -6.0, 13.78], [-4.8, -10.54, 14.05], [-6.72, -4.24, 14.9], [-6.72, -9.27, 15.15], [-4.8, -1.95, 15.8], [-4.8, -6.98, 16.05], [-6.72, -0.68, 16.9], [-6.72, -5.22, 17.17], [-4.8, -3.47, 17.82], [-6.72, -9.08, 18.85], [-4.8, -10.83, 19.5], [-4.8, -6.29, 19.78], [-6.72, -1.37, 20.62], [-6.72, -7.56, 20.87], [-4.8, -3.66, 21.52], [-4.8, -9.85, 21.77], [-6.72, -4.93, 22.62], [-6.72, -0.39, 22.89], [-4.8, -2.14, 23.54], [-6.71, -7.78, 24.56], [-4.78, -5.99, 25.22], [-4.78, -10.55, 25.57], [-6.72, -4.25, 26.28], [-6.71, -9.2, 26.6], [-4.81, -1.8, 27.27], [-4.81, -7.0, 27.49], [-6.71, -0.66, 28.48], [-6.71, -5.25, 28.53], [-4.78, -3.52, 29.23], [-10.57, -9.14, 7.4], [-8.65, -10.79, 8.09], [-8.65, -6.27, 8.14], [-2.88, -1.45, 9.22], [-2.89, -7.39, 9.33], [-8.64, -3.62, 10.08], [-8.64, -9.91, 10.36], [-2.88, -4.97, 11.11], [-2.89, -0.42, 11.45], [-0.97, -2.2, 12.13], [-2.88, -7.75, 13.13], [-8.64, -6.0, 13.78], [-8.64, -10.54, 14.05], [-2.88, -4.24, 14.9], [-10.56, -9.27, 15.15], [-0.96, -1.95, 15.8], [-8.64, -6.98, 16.05], [-2.88, -0.68, 16.9], [-2.88, -5.22, 17.17], [-8.64, -3.47, 17.82], [-10.56, -9.08, 18.85], [-8.64, -10.83, 19.5], [-8.64, -6.29, 19.78], [-2.88, -1.37, 20.62], [-2.88, -7.56, 20.87], [-8.64, -3.66, 21.52], [-8.64, -9.85, 21.77], [-2.88, -4.93, 22.62], [-2.88, -0.39, 22.89], [-0.96, -2.14, 23.54], [-2.88, -7.78, 24.6], [-8.63, -5.98, 25.22], [-8.65, -10.55, 25.57], [-2.87, -4.26, 26.29], [-10.55, -9.25, 26.63], [-0.95, -1.8, 27.27], [-8.61, -7.01, 27.48], [-2.88, -0.66, 28.43], [-2.87, -5.16, 28.59], [-8.65, -3.49, 29.23], [-5.24, -4.6, 46.36], [-3.96, -6.84, 44.76], [-2.71, -4.6, 42.86], [-5.28, -4.6, 41.01], [-4.01, -6.85, 39.39], [-2.72, -4.6, 37.03], [-5.29, -4.6, 35.59], [-4.03, -6.88, 33.36], [-2.74, -4.63, 31.98], [-9.08, -6.84, 46.36], [-7.8, -9.09, 44.76], [-6.54, -6.84, 42.86], [-9.12, -6.84, 41.01], [-7.85, -9.09, 39.39], [-6.55, -6.85, 37.03], [-9.12, -6.85, 35.58], [-7.88, -9.09, 33.31], [-6.58, -6.83, 31.88], [-5.24, -0.11, 46.36], [-3.96, -2.35, 44.76], [-2.71, -0.11, 42.86], [-5.28, -0.11, 41.01], [-4.01, -2.36, 39.39], [-2.72, -0.12, 37.03], [-5.28, -0.12, 35.58], [-4.02, -2.33, 33.35], [-2.75, -0.11, 31.87], [-5.24, -9.09, 46.36], [-0.13, -0.11, 44.76], [-10.38, -9.09, 42.86], [-5.28, -9.09, 41.01], [-0.17, -0.11, 39.39], [-10.39, -9.09, 37.03], [-5.28, -9.1, 35.58], [-0.19, -0.08, 33.33], [-10.44, -9.08, 31.84], [-1.4, -2.36, 46.36], [-7.8, -4.6, 44.76], [-6.54, -2.36, 42.86], [-1.44, -2.36, 41.01], [-7.85, -4.6, 39.39], [-6.55, -2.36, 37.03], [-1.44, -2.36, 35.59], [-7.82, -4.59, 33.36], [-6.58, -2.33, 31.87]], "relaxed_positions_A": [[-6.73, -9.14, 7.4], [-4.81, -10.79, 8.09], [-4.81, -6.27, 8.14], [-6.72, -1.45, 9.22], [-6.73, -7.39, 9.33], [-4.8, -3.62, 10.08], [-4.8, -9.91, 10.36], [-6.72, -4.97, 11.11], [-6.73, -0.42, 11.45], [-4.8, -2.2, 12.13], [-6.72, -7.75, 13.13], [-4.8, -6.0, 13.78], [-4.8, -10.54, 14.05], [-6.72, -4.24, 14.9], [-6.72, -9.27, 15.15], [-4.8, -1.95, 15.8], [-4.8, -6.98, 16.05], [-6.72, -0.68, 16.9], [-6.72, -5.22, 17.17], [-4.8, -3.47, 17.82], [-6.72, -9.08, 18.85], [-4.8, -10.83, 19.5], [-4.8, -6.29, 19.78], [-6.72, -1.37, 20.62], [-6.72, -7.56, 20.87], [-4.8, -3.66, 21.52], [-4.8, -9.85, 21.77], [-6.72, -4.93, 22.62], [-6.72, -0.39, 22.89], [-4.8, -2.14, 23.54], [-6.71, -7.78, 24.55], [-4.78, -5.99, 25.22], [-4.78, -10.55, 25.53], [-6.72, -4.26, 26.28], [-6.71, -9.22, 26.59], [-4.8, -1.82, 27.26], [-4.82, -7.01, 27.47], [-6.71, -0.64, 28.45], [-6.7, -5.24, 28.53], [-4.78, -3.49, 29.23], [-10.57, -9.14, 7.4], [-8.65, -10.79, 8.09], [-8.65, -6.27, 8.14], [-2.88, -1.45, 9.22], [-2.89, -7.39, 9.33], [-8.64, -3.62, 10.08], [-8.64, -9.91, 10.36], [-2.88, -4.97, 11.11], [-2.89, -0.42, 11.45], [-0.97, -2.2, 12.13], [-2.88, -7.75, 13.13], [-8.64, -6.0, 13.78], [-8.64, -10.54, 14.05], [-2.88, -4.24, 14.9], [-10.56, -9.27, 15.15], [-0.96, -1.95, 15.8], [-8.64, -6.98, 16.05], [-2.88, -0.68, 16.9], [-2.88, -5.22, 17.17], [-8.64, -3.47, 17.82], [-10.56, -9.08, 18.85], [-8.64, -10.83, 19.5], [-8.64, -6.29, 19.78], [-2.88, -1.37, 20.62], [-2.88, -7.56, 20.87], [-8.64, -3.66, 21.52], [-8.64, -9.85, 21.77], [-2.88, -4.93, 22.62], [-2.88, -0.39, 22.89], [-0.96, -2.14, 23.54], [-2.88, -7.78, 24.59], [-8.64, -5.99, 25.22], [-8.64, -10.56, 25.53], [-2.87, -4.26, 26.3], [-10.55, -9.27, 26.61], [-0.95, -1.82, 27.26], [-8.61, -7.01, 27.46], [-2.88, -0.65, 28.4], [-2.86, -5.13, 28.63], [-8.64, -3.46, 29.24], [-5.22, -4.6, 46.4], [-3.95, -6.84, 44.8], [-2.69, -4.6, 42.9], [-5.27, -4.6, 41.05], [-3.99, -6.84, 39.43], [-2.7, -4.6, 37.07], [-5.28, -4.61, 35.61], [-4.03, -6.89, 33.38], [-2.76, -4.63, 32.0], [-9.06, -6.84, 46.4], [-7.79, -9.09, 44.8], [-6.53, -6.84, 42.9], [-9.1, -6.84, 41.05], [-7.83, -9.09, 39.43], [-6.54, -6.85, 37.07], [-9.11, -6.85, 35.6], [-7.89, -9.09, 33.34], [-6.59, -6.84, 31.89], [-5.22, -0.11, 46.4], [-3.95, -2.35, 44.8], [-2.69, -0.11, 42.9], [-5.27, -0.11, 41.05], [-3.99, -2.36, 39.43], [-2.7, -0.11, 37.07], [-5.28, -0.12, 35.6], [-4.04, -2.31, 33.37], [-2.76, -0.09, 31.87], [-5.22, -9.09, 46.4], [-0.11, -0.11, 44.8], [-10.37, -9.09, 42.9], [-5.27, -9.09, 41.05], [-0.15, -0.11, 39.43], [-10.38, -9.09, 37.07], [-5.27, -9.1, 35.6], [-0.2, -0.08, 33.35], [-10.45, -9.08, 31.84], [-1.38, -2.36, 46.4], [-7.79, -4.6, 44.8], [-6.53, -2.35, 42.9], [-1.43, -2.35, 41.05], [-7.83, -4.6, 39.43], [-6.54, -2.36, 37.07], [-1.44, -2.36, 35.61], [-7.82, -4.59, 33.37], [-6.6, -2.31, 31.88]], "largest_force_eV_per_A": 0.036}, "notes_on_the_results": {"warnings": ["Sb₂Te has few states at its Fermi level, which its faces, strain or doping can therefore move, and it's calculated without spin–orbit coupling."]}, "run_times": ["structure search with the learned potential PET-MAD and D3 (125 atoms): 251 s on 16 vCPUs (AMD EPYC).", "r²SCAN+rVV10 potentials and edges of a bulk crystal in our DFT code (20 atoms): 6 s on 16 vCPUs (AMD EPYC).", "HSE06 band edges of a bulk crystal in our DFT code (20 atoms): 18 s on 16 vCPUs (AMD EPYC).", "r²SCAN+rVV10 relaxation of a slab in our DFT code, 5 runs (45 to 125 atoms): 71 to 369 s each on 16 vCPUs (Intel Xeon).", "r²SCAN+rVV10 single point of a slab in our DFT code, 2 runs (125 atoms): 337 to 592 s each on 60 vCPUs (Intel Xeon).", "r²SCAN+rVV10 single point of a slab in our DFT code, 3 runs (45 to 80 atoms): 182 to 416 s each on 16 vCPUs (Intel Xeon)."]}